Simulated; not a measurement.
{"subject": "Diffusion of Cl along the coincidence interface of Ir(111) with N-terminated TiN(111)", "series": ["Solutes and the host's own atoms diffusing along the coincidence interface of Ir(111) with N-terminated TiN(111), in which the moving element changes", "Diffusion of Cl along interfaces of Ir (fcc), in which the liner or cap changes"], "method": "Plane-wave PAW r²SCAN, at a cutoff of 570 eV, with no spin–orbit coupling, zero-point energy, tunnelling or entropy. The periodic cell has 184 sites and one defect, 10.9 Å from its images. Its size is fixed, as are the atoms at its second interface, 12.8 Å away through the Ir and 9.0 Å on the other side. The perfect crystal's cell has 108 sites, and meshes that are about as dense. A learned potential proposed the defect's forms and the hops between them, some of several atoms at once, from 4.5 Å into the Ir, where heights are negative, to 1.0 Å beyond the interface. The guest wasn't tried on the sites of the TiN or inside that, where it may lie lower. An optimiser of ours then relaxed on r²SCAN's forces the forms that might be lowest, and the forms and saddles of the lowest routes, aiming at 0.03 eV/Å, on 4 k-points and with a Gaussian smearing of 0.25 eV. Those runs had no spin. It passed by those of the host's hops that the potential, corrected by the case's DFT results, put about 0.3 eV or more under their route's top. For some lesser hop it found only a path that stays under the route's top, and no saddle. Hops in which atoms pass from site to site in a ring round the cell were left out. Each relaxed hop was traced from end to end, in steps that move no atom by more than about 1 Å, so a short one may have no points but its ends and its top. No frequencies were calculated. Each energy is a single point on 25 k-points, with a search for lower electronic states, extrapolated from a smearing of 0.15 eV. There the program solves a few k-points and interpolates to the rest, and the search's trials take a coarser mesh. The other methods are such single points on r²SCAN's deciding structures, on 25 k-points, scaled to their own volume of Ir: PBEsol (480 eV, lengths × 0.9959) and RPBE (480 eV, lengths × 1.011). Lengths, charges and moments are r²SCAN's. A route is a chain of hops that carries Cl on without end, at least partly along the named direction, and its migration barrier is its highest point over that defect's lowest form. A guest and its vacancy or extra atom travel together, within about half the cell's width, so routes on which they part are left out. Each activation energy counts from the lowest state in its own cell, so where the interface binds the mover it can have a higher one than the crystal and still carry more. An activation energy adds the cost of forming that defect from the lowest state of Cl in the same cell, with the host's atoms taken from or given to the perfect crystal.", "known_errors": "In random cases without a gap, a second search, twice as hard and on another potential, changed the easiest direction's value by 0.03 eV on average (2% of the mean value), and by over 0.1 eV in 4 of 32, and the other direction's by 0.02 eV on average (1% of the mean value), and by over 0.1 eV in 3 of 32. In tests, mostly of metals' grain boundaries, a new search in a cell of about twice the area changed the easiest direction's value by 0.15 eV on average (8% of the mean value), and by over 0.1 eV in 7 of 12, and the other direction's by 0.13 eV on average (6% of the mean value), and by over 0.1 eV in 3 of 11. One ordered boundary or interface at 0 K isn't a real one, which is more disordered and has many routes.", "lab_check": "This sort missed its lab check, of activation energies along wires' interfaces. Differences between liners or caps were off by 0.39 eV, or 128% of their measured size. Real liners and caps are often amorphous, and ours are crystals.", "clean_interface": {"method": "r²SCAN", "surface_cells_of_wire_and_partner": [16, 13], "angle_between_their_shortest_lattice_vectors_deg": 13.9, "wire_strain_percent": 0, "partner_principal_strains_percent": [0.8, 0.8], "wire_thickness_A": 12.8, "partner_thickness_A": 8.9, "wire_atoms_in_a_full_layer": 16, "wire_atoms_added_at_the_interface": -3, "wires_outer_layers": [{"atoms": 13, "spacing_from_the_partners_first_layer_A": 1.87}], "pairs_across_the_interface": {"Ir-N": {"shortest_A": 1.98, "within_2.54_A": {"pairs_per_nm2": 12.7, "mean_A": 2.0}}, "Ir-Ti": {"shortest_A": 2.95, "within_3.61_A": {"pairs_per_nm2": 29.3, "mean_A": 3.27}}}, "work_of_separation_J_m2": 2.52, "parted_face": "The faces keep the interface's own arrangement or number of atoms, so they aren't both perfect.", "work_of_adhesion_against_a_perfect_face_J_m2": 1.86, "work_of_parting_one_layer_within_the_wire_J_m2": 4.74, "found_by": "learned potentials' searches over translations and the number of the wire's atoms, with the lowest forms relaxed in r²SCAN. The orientation and termination were chosen, and the interface was kept sharp."}, "in_the_perfect_crystal": [{"defect": "Cl on a site", "searched": {"PET-MAD": {"starts": 5, "forms": 1}, "r²SCAN": {"forms": 1}}, "forms": [{"form": "A", "Cl": {"neighbours_A": {"Ir": [2.34, 2.34, 2.34]}, "next_atom_beyond_those_A": 2.84, "Voronoi_volume_A3": 14.7, "from_the_nearest_Ir_site_A": 0.6, "Bader_charge_e": -0.31}, "over_the_lowest_form_eV": {"r²SCAN": 0.0}}], "lowest_form_over_the_lowest_state_of_Cl_here_eV": {"r²SCAN": 0.2, "PBEsol": 0.0, "RPBE": 0.1}}, {"defect": "Cl in place of Ir, with one Ir vacancy", "searched": {"PET-MAD": {"starts": 26, "forms": 10, "paths": 221}, "r²SCAN": {"forms": 2, "paths": 1, "further_tops_looked_at": 5}}, "forms": [{"form": "A", "Cl": {"neighbours_A": {"Ir": [2.4, 2.4, 2.4, 2.4]}, "next_atom_beyond_those_A": 3.08, "Voronoi_volume_A3": 17.7, "from_the_nearest_Ir_site_A": 1.36, "Bader_charge_e": -0.37}, "emptiest_Ir_site_before_it_was_emptied": {"neighbours_A": {"Ir": [2.72, 2.72, 2.72, 2.72, 2.72, 2.72, 2.72, 2.72, 2.72, 2.72, 2.72, 2.72]}, "next_atom_beyond_those_A": 3.84, "Voronoi_volume_A3": 14.2}, "nearest_atom_to_that_site_now_A": 1.36, "Cl_to_that_A": 1.36, "over_the_lowest_form_eV": {"r²SCAN": 0.0}}, {"form": "B", "Cl": {"neighbours_A": {"Ir": [2.32, 2.35, 2.37]}, "next_atom_beyond_those_A": 2.79, "Voronoi_volume_A3": 14.8, "from_the_nearest_Ir_site_A": 0.63, "Bader_charge_e": -0.32}, "emptiest_Ir_site_before_it_was_emptied": {"neighbours_A": {"Ir": [2.72, 2.72, 2.72, 2.72, 2.72, 2.72, 2.72, 2.72, 2.72, 2.72, 2.72, 2.72]}, "next_atom_beyond_those_A": 3.84, "Voronoi_volume_A3": 14.2}, "nearest_atom_to_that_site_now_A": 2.52, "Cl_to_that_A": 4.37, "over_the_lowest_form_eV": {"r²SCAN": 1.72}}], "lowest_form_over_the_lowest_state_of_Cl_here_eV": {"r²SCAN": 0.0, "PBEsol": 0.2, "RPBE": 0.0}, "main_hops": [{"hop": 1, "between_forms": ["A", "B"], "atoms_that_move_A": [["Ir", 2.63], ["Cl", 1.42]], "Cl_at_the_top": {"neighbours_A": {"Ir": [2.35, 2.39, 2.46, 2.46, 2.53]}, "next_atom_beyond_those_A": 3.03, "Voronoi_volume_A3": 16.0, "Bader_charge_e": -0.35}, "top_over_its_two_ends_eV": {"r²SCAN": [3.19, 1.47]}, "top_over_the_lowest_form_eV": {"r²SCAN": 3.19}}], "lowest_route_in_any_direction": {"hops_in_a_repeat": 6, "repeat_A": 2.72, "highest_hop": 1, "migration_barrier_eV": {"r²SCAN": 3.19, "PBEsol": 3.26, "RPBE": 2.98}}}, {"defect": "Cl as an interstitial, or on a site beside an interstitial Ir atom", "not_calculated": "The learned potential put this defect's forms, and any routes that it found, over 1 eV above another's."}], "at_the_interface": [{"defect": "Cl on a site", "searched": {"PET-MAD": {"starts": 45, "forms": 30}, "r²SCAN": {"forms": 1}}, "forms": [{"form": "A", "Cl": {"height_A": -1.02, "neighbours_A": {"Ir": [2.23], "N": [2.25]}, "next_atom_beyond_those_A": 3.12, "Voronoi_volume_A3": 20.8, "from_the_nearest_Ir_site_A": 1.27, "Bader_charge_e": -0.34}, "over_the_lowest_form_eV": {"r²SCAN": 0.0}}], "lowest_form_over_the_lowest_state_of_Cl_here_eV": {"r²SCAN": 0.0, "PBEsol": 0.0, "RPBE": 0.0}}, {"defect": "Cl in place of Ir, with one Ir vacancy", "searched": {"PET-MAD": {"starts": 292, "forms": 265, "paths": 478}, "r²SCAN": {"forms": 64, "paths": 45, "further_tops_looked_at": 15}}, "forms": [{"form": "A", "Cl": {"height_A": -1.2, "neighbours_A": {"Ir": [2.35, 2.35], "N": [2.58]}, "next_atom_beyond_those_A": 2.86, "Voronoi_volume_A3": 20.0, "from_the_nearest_Ir_site_A": 0.96, "Bader_charge_e": -0.32}, "emptiest_Ir_site_before_it_was_emptied": {"height_A": -0.91, "neighbours_A": {"N": [2.0]}, "next_atom_beyond_those_A": 2.58, "Voronoi_volume_A3": 14.3}, "nearest_atom_to_that_site_now_A": 1.93, "Cl_to_that_A": 1.93, "over_the_lowest_form_eV": {"r²SCAN": 0.0}}, {"form": "B", "Cl": {"height_A": -1.04, "neighbours_A": {"Ir": [2.22, 2.4], "N": [2.64, 2.64, 2.88]}, "next_atom_beyond_those_A": 3.19, "Voronoi_volume_A3": 19.4, "from_the_nearest_Ir_site_A": 1.62, "Bader_charge_e": -0.29}, "emptiest_Ir_site_before_it_was_emptied": {"height_A": -0.92, "neighbours_A": {"N": [2.01]}, "next_atom_beyond_those_A": 2.6, "Voronoi_volume_A3": 15.1}, "nearest_atom_to_that_site_now_A": 1.76, "Cl_to_that_A": 1.76, "over_the_lowest_form_eV": {"r²SCAN": 0.09}}, {"form": "C", "Cl": {"height_A": -1.04, "neighbours_A": {"Ir": [2.24, 2.47], "N": [2.47]}, "next_atom_beyond_those_A": 2.91, "Voronoi_volume_A3": 20.2, "from_the_nearest_Ir_site_A": 1.34, "Bader_charge_e": -0.3}, "emptiest_Ir_site_before_it_was_emptied": {"height_A": -0.94, "neighbours_A": {"N": [1.98]}, "next_atom_beyond_those_A": 2.57, "Voronoi_volume_A3": 15.8}, "nearest_atom_to_that_site_now_A": 1.47, "Cl_to_that_A": 1.47, "over_the_lowest_form_eV": {"r²SCAN": 0.38}}, {"form": "D", "Cl": {"height_A": -1.04, "neighbours_A": {"Ir": [2.26, 2.37], "N": [2.29]}, "next_atom_beyond_those_A": 3.02, "Voronoi_volume_A3": 19.3, "from_the_nearest_Ir_site_A": 0.91, "Bader_charge_e": -0.3}, "emptiest_Ir_site_before_it_was_emptied": {"height_A": -0.93, "neighbours_A": {"N": [2.02]}, "next_atom_beyond_those_A": 2.6, "Voronoi_volume_A3": 14.0}, "nearest_atom_to_that_site_now_A": 2.04, "Cl_to_that_A": 2.83, "over_the_lowest_form_eV": {"r²SCAN": 0.83}}, {"form": "E", "Cl": {"height_A": -1.04, "neighbours_A": {"Ir": [2.27, 2.38, 2.75], "N": [2.61, 2.64]}, "next_atom_beyond_those_A": 2.97, "Voronoi_volume_A3": 17.7, "from_the_nearest_Ir_site_A": 0.87, "Bader_charge_e": -0.31}, "emptiest_Ir_site_before_it_was_emptied": {"height_A": -0.94, "neighbours_A": {"N": [1.99]}, "next_atom_beyond_those_A": 2.65, "Voronoi_volume_A3": 13.6}, "nearest_atom_to_that_site_now_A": 1.87, "Cl_to_that_A": 1.87, "over_the_lowest_form_eV": {"r²SCAN": 1.04}}, {"form": "F", "Cl": {"height_A": -1.05, "neighbours_A": {"Ir": [2.27, 2.35], "N": [2.33]}, "next_atom_beyond_those_A": 2.97, "Voronoi_volume_A3": 18.3, "from_the_nearest_Ir_site_A": 0.71, "Bader_charge_e": -0.31}, "emptiest_Ir_site_before_it_was_emptied": {"height_A": -0.94, "neighbours_A": {"N": [1.99]}, "next_atom_beyond_those_A": 2.66, "Voronoi_volume_A3": 13.6}, "nearest_atom_to_that_site_now_A": 2.0, "Cl_to_that_A": 3.46, "over_the_lowest_form_eV": {"r²SCAN": 1.64}}], "lowest_form_over_the_lowest_state_of_Cl_here_eV": {"r²SCAN": 0.9, "PBEsol": 1.12, "RPBE": 0.68}, "main_hops": [{"hop": 1, "between_forms": ["C", "E"], "atoms_that_move_A": [["Ir", 2.81], ["Cl", 1.51]], "Cl_at_the_top": {"height_A": -1.16, "neighbours_A": {"Ir": [2.35, 2.42, 2.45], "N": [2.49]}, "next_atom_beyond_those_A": 2.83, "Voronoi_volume_A3": 18.0, "Bader_charge_e": -0.31}, "top_over_its_two_ends_eV": {"r²SCAN": [1.95, 1.28]}, "top_over_the_lowest_form_eV": {"r²SCAN": 2.33}}, {"hop": 2, "between_forms": ["one that isn't listed", "one that isn't listed"], "atoms_that_move_A": [["Ir", 1.51], ["Cl", 0.84]], "Cl_at_the_top": {"height_A": -1.01, "neighbours_A": {"Ir": [2.24, 2.44], "N": [2.31]}, "next_atom_beyond_those_A": 3.27, "Voronoi_volume_A3": 19.4, "Bader_charge_e": -0.33}, "top_over_the_lowest_form_eV": {"r²SCAN": 2.51}}, {"hop": 3, "between_forms": ["D", "F"], "atoms_that_move_A": [["Ir", 2.89]], "Ir_at_the_top": {"height_A": -0.86, "neighbours_A": {"N": [2.0]}, "next_atom_beyond_those_A": 2.48, "Voronoi_volume_A3": 16.6, "Bader_charge_e": 0.35}, "top_over_its_two_ends_eV": {"r²SCAN": [1.72, 0.91]}, "top_over_the_lowest_form_eV": {"r²SCAN": 2.55}}], "lowest_route_along_[-101]": {"hops_in_a_repeat": 26, "repeat_A": {"[-101]": 5.44, "[1-21]": 9.42}, "highest_hop": 3, "migration_barrier_eV": {"r²SCAN": 2.55, "PBEsol": 2.49, "RPBE": 2.45}}, "lowest_route_along_[1-21]": {"hops_in_a_repeat": 26, "repeat_A": {"[-101]": 5.44, "[1-21]": 9.42}, "highest_hop": 3, "migration_barrier_eV": {"r²SCAN": 2.55, "PBEsol": 2.49, "RPBE": 2.45}}}, {"defect": "Cl as an interstitial, or on a site beside an interstitial Ir atom", "searched": {"PET-MAD": {"starts": 333, "forms": 184, "paths": 461}, "r²SCAN": {"forms": 31, "paths": 18, "further_tops_looked_at": 26}}, "forms": [{"form": "A", "Cl": {"height_A": -1.08, "neighbours_A": {"Ir": [2.25, 2.31, 2.37], "N": [2.45]}, "next_atom_beyond_those_A": 2.78, "Voronoi_volume_A3": 16.4, "from_the_nearest_Ir_site_A": 1.67, "Bader_charge_e": -0.33}, "Ir_atom_farthest_off_a_site": {"height_A": -0.9, "neighbours_A": {"N": [2.06]}, "next_atom_beyond_those_A": 2.6, "Voronoi_volume_A3": 14.8, "from_the_nearest_Ir_site_A": 2.05}, "Cl_to_that_A": 3.25, "host_atoms_well_off_their_sites": 1, "over_the_lowest_form_eV": {"r²SCAN": 0.0}}, {"form": "B", "Cl": {"height_A": -1.1, "neighbours_A": {"Ir": [2.3, 2.31, 2.42, 2.84], "N": [2.62, 2.7]}, "next_atom_beyond_those_A": 2.93, "Voronoi_volume_A3": 16.3, "from_the_nearest_Ir_site_A": 2.16, "Bader_charge_e": -0.34}, "host_atoms_well_off_their_sites": 1, "over_the_lowest_form_eV": {"r²SCAN": 0.02}}, {"form": "C", "Cl": {"height_A": -1.1, "neighbours_A": {"Ir": [2.3, 2.3, 2.42, 2.85], "N": [2.64, 2.7]}, "next_atom_beyond_those_A": 2.89, "Voronoi_volume_A3": 16.2, "from_the_nearest_Ir_site_A": 1.09, "Bader_charge_e": -0.34}, "Ir_atom_farthest_off_a_site": {"height_A": -0.95, "neighbours_A": {"N": [2.1]}, "next_atom_beyond_those_A": 2.53, "Voronoi_volume_A3": 15.4, "from_the_nearest_Ir_site_A": 2.08}, "Cl_to_that_A": 3.15, "host_atoms_well_off_their_sites": 2, "over_the_lowest_form_eV": {"r²SCAN": 0.05}}, {"form": "D", "Cl": {"height_A": -1.09, "neighbours_A": {"Ir": [2.23, 2.4, 2.46, 2.9], "N": [2.58, 2.71, 2.82]}, "next_atom_beyond_those_A": 3.26, "Voronoi_volume_A3": 16.7, "from_the_nearest_Ir_site_A": 1.41, "Bader_charge_e": -0.29}, "Ir_atom_farthest_off_a_site": {"height_A": -0.88, "neighbours_A": {"N": [2.04]}, "next_atom_beyond_those_A": 2.46, "Voronoi_volume_A3": 14.5, "from_the_nearest_Ir_site_A": 1.9}, "Cl_to_that_A": 2.46, "host_atoms_well_off_their_sites": 3, "over_the_lowest_form_eV": {"r²SCAN": 0.35}}, {"form": "E", "Cl": {"height_A": -1.03, "neighbours_A": {"Ir": [2.26, 2.33], "N": [2.32]}, "next_atom_beyond_those_A": 2.89, "Voronoi_volume_A3": 17.8, "from_the_nearest_Ir_site_A": 0.98, "Bader_charge_e": -0.31}, "Ir_atom_farthest_off_a_site": {"height_A": -1.0, "neighbours_A": {"N": [2.25, 2.68, 2.97], "Ir": [2.54, 2.59, 2.6, 2.63, 2.65, 2.69, 2.83]}, "next_atom_beyond_those_A": 3.01, "Voronoi_volume_A3": 14.2, "from_the_nearest_Ir_site_A": 2.35}, "Cl_to_that_A": 5.36, "host_atoms_well_off_their_sites": 1, "over_the_lowest_form_eV": {"r²SCAN": 0.47}}, {"form": "F", "Cl": {"height_A": -1.15, "neighbours_A": {"Ir": [2.33, 2.47, 2.54, 2.55, 2.77, 2.89], "N": [2.64, 2.78, 2.82]}, "next_atom_beyond_those_A": 3.08, "Voronoi_volume_A3": 15.7, "from_the_nearest_Ir_site_A": 2.2, "Bader_charge_e": -0.36}, "host_atoms_well_off_their_sites": 2, "over_the_lowest_form_eV": {"r²SCAN": 0.57}}], "lowest_form_over_the_lowest_state_of_Cl_here_eV": {"r²SCAN": 0.84, "RPBE": 1.0}, "main_hops": [{"hop": 1, "between_forms": ["one that isn't listed", "one that isn't listed"], "atoms_that_move_A": [["Ir", 1.96]], "Ir_at_the_top": {"height_A": -0.93, "neighbours_A": {"N": [1.95]}, "next_atom_beyond_those_A": 2.45, "Voronoi_volume_A3": 16.8, "Bader_charge_e": 0.27}, "top_over_the_lowest_form_eV": {"r²SCAN": 1.38}}, {"hop": 2, "between_forms": ["one that isn't listed", "one that isn't listed"], "atoms_that_move_A": [["Ir", 1.96], ["Cl", 1.37], ["Ir", 0.81]], "Cl_at_the_top": {"height_A": -1.14, "neighbours_A": {"Ir": [2.3, 2.33, 2.35, 2.76], "N": [2.56, 2.76]}, "next_atom_beyond_those_A": 2.93, "Voronoi_volume_A3": 15.5, "Bader_charge_e": -0.33}, "top_over_the_lowest_form_eV": {"r²SCAN": 1.39}}, {"hop": 3, "between_forms": ["D", "F"], "atoms_that_move_A": [["Ir", 1.77], ["Cl", 1.64]], "Cl_at_the_top": {"height_A": -1.06, "neighbours_A": {"Ir": [2.25, 2.29, 2.32, 2.8], "N": [2.51, 2.75]}, "next_atom_beyond_those_A": 2.88, "Voronoi_volume_A3": 15.5, "Bader_charge_e": -0.29}, "top_over_its_two_ends_eV": {"r²SCAN": [1.05, 0.84]}, "top_over_the_lowest_form_eV": {"r²SCAN": 1.41}}, {"hop": 4, "between_forms": ["E", "D"], "atoms_that_move_A": [["Ir", 1.99], ["Ir", 1.13], ["Ir", 0.96]], "Ir_at_the_top": {"height_A": -0.97, "neighbours_A": {"N": [1.96], "Cl": [2.32], "Ir": [2.49]}, "next_atom_beyond_those_A": 2.74, "Voronoi_volume_A3": 16.5, "Bader_charge_e": 0.41}, "top_over_its_two_ends_eV": {"r²SCAN": [1.01, 1.13]}, "top_over_the_lowest_form_eV": {"r²SCAN": 1.49}}], "lowest_route_along_[-101]": {"hops_in_a_repeat": 14, "repeat_A": {"[-101]": 5.44, "[1-21]": 9.42}, "highest_hop": 4, "migration_barrier_eV": {"r²SCAN": 1.49, "PBEsol": 1.51, "RPBE": 1.35}}, "lowest_route_along_[1-21]": {"hops_in_a_repeat": 14, "repeat_A": {"[-101]": 5.44, "[1-21]": 9.42}, "highest_hop": 4, "migration_barrier_eV": {"r²SCAN": 1.49, "PBEsol": 1.51, "RPBE": 1.35}}}], "result": {"in the perfect crystal": {"carried_in_r²SCAN_by": "Cl in place of Ir, with one Ir vacancy", "activation_energy_eV": {"r²SCAN": 3.19, "PBEsol": 3.47, "RPBE": 2.98}}, "along [-101]": {"carried_in_r²SCAN_by": "Cl as an interstitial, or on a site beside an interstitial Ir atom", "activation_energy_eV": {"r²SCAN": 2.33, "RPBE": 2.35}}, "along [1-21]": {"carried_in_r²SCAN_by": "Cl as an interstitial, or on a site beside an interstitial Ir atom", "activation_energy_eV": {"r²SCAN": 2.33, "RPBE": 2.35}}, "segregation_energy_eV_negative_if_bound": {"r²SCAN": -3.77, "PBEsol": -3.61, "RPBE": -3.68}, "easiest_top_over_the_lowest_state_in_the_perfect_crystal_eV": {"r²SCAN": -1.45, "RPBE": -1.34}, "easiest_direction_less_the_perfect_crystal_eV": {"r²SCAN": -0.87, "RPBE": -0.63}, "with_the_segregation_energy_counted": {"about": "That difference plus the segregation energy is the change in the activation energy of the flux of Cl, while it's dilute and in equilibrium with the perfect crystal. A strongly bound one soon fills its sites, and then gains less.", "easiest_direction_less_the_perfect_crystal_eV": {"r²SCAN": -4.64, "PBEsol": -5.04, "RPBE": -4.31}, "agreement": "The methods agree on the sign. In r²SCAN, PBEsol and RPBE that flux has a lower activation energy along the interface. They span 0.73 eV, or 14% of the largest."}, "log10_rates": {"about": "The common logarithm of (kT/h) exp(−E/kT), per second, with that activation energy as E. The prefactor is assumed, and entropies and correlation are left out, so it may be off by a few powers of ten.", "at_100_C": {"easiest direction": {"r²SCAN": -18.6, "PBEsol": -14.7, "RPBE": -18.8, "spread": 4.1}, "perfect crystal": {"r²SCAN": -30.2, "PBEsol": -34.0, "RPBE": -27.4, "spread": 6.6}}, "at_400_C": {"easiest direction": {"r²SCAN": -4.3, "PBEsol": -2.1, "RPBE": -4.4, "spread": 2.3}, "perfect crystal": {"r²SCAN": -10.7, "PBEsol": -12.8, "RPBE": -9.2, "spread": 3.6}}}}, "structures": {"of": "Cl as an interstitial, or on a site beside an interstitial Ir atom, at the interface, relaxed in r²SCAN", "cell_A": [[10.8748, 0.0, 0.0], [-5.4374, 9.4178, 0.0], [0.0246, 1.0838, 21.7513]], "interface_at_z_A": 10.88, "symbols": "Ti Ti Ti Ti Ti Ti Ti Ti Ti Ti Ti Ti Ti N N N N N N N N N N N N N Ir Ir Ir Ir Ir Ir Ir Ir Ir Ir Ir Ir Ir Ir Ir Ir N N N N N N N N N N N N N Ti Ti Ti Ti Ti Ti Ti Ti Ti Ti Ti Ti Ti N N N N N N N N N N N N N Ti Ti Ti Ti Ti Ti Ti Ti Ti Ti Ti Ti Ti N N N N N N N N N N N N N Ir Ir Ir Ir Ir Ir Ir Ir Ir Ir Ir Ir Ir Ir Ir Ir Ir Ir Ir Ir Ir Ir Ir Ir Ir Ir Ir Ir Ir Ir Ir Ir Ir Ir Ir Ir Ir Ir Ir Ir Ir Ir Ir Ir Ir Ir Ir Ir Ir Ir Ir Ir Ir Ir Ir Ir Ir Ir Ir Ir Ir Ir Ir Ir Ir Ir Ir Ir Ir Ir Ir Ir Ir Ir Ir Ir Ir Cl", "lowest_form_A": [[-1.74, 6.81, 17.89], [-3.87, 8.96, 17.81], [6.26, 5.95, 17.87], [-0.41, 1.74, 17.83], [4.16, 8.18, 17.8], [3.39, 5.27, 17.8], [8.43, 3.88, 17.87], [7.55, 0.94, 17.8], [1.25, 7.51, 17.8], [0.48, 4.67, 17.81], [5.47, 3.04, 17.79], [-0.9, 9.64, 17.83], [2.5, 2.42, 17.76], [-3.46, 7.29, 18.78], [5.38, 9.48, 18.75], [4.62, 6.47, 18.8], [8.8, 2.2, 18.81], [2.51, 8.69, 18.97], [1.76, 5.81, 18.75], [6.7, 4.22, 18.77], [5.82, 1.37, 18.75], [-0.46, 7.97, 18.8], [-1.16, 5.14, 18.77], [3.79, 3.55, 18.68], [-2.59, 10.16, 18.69], [0.88, 2.96, 18.69], [5.29, 10.16, 20.67], [9.23, 3.09, 20.64], [7.95, 5.56, 20.82], [6.76, 7.88, 20.67], [-2.85, 10.26, 20.67], [1.11, 3.15, 20.68], [-0.32, 5.43, 20.66], [-1.41, 7.91, 20.64], [-0.14, 10.37, 20.66], [3.84, 3.27, 20.67], [2.39, 5.57, 20.67], [1.18, 7.92, 20.71], [2.51, 10.25, 20.71], [6.53, 3.37, 20.66], [5.17, 5.69, 20.64], [3.86, 7.93, 20.71], [8.75, 2.1, 11.78], [6.64, 4.35, 11.79], [5.9, 1.36, 11.78], [4.55, 6.46, 11.77], [3.66, 3.51, 11.76], [2.96, 0.64, 11.88], [2.49, 8.62, 11.86], [1.57, 5.69, 11.9], [0.74, 2.84, 11.83], [5.53, 9.41, 11.86], [-0.42, 7.9, 11.92], [-1.33, 5.06, 11.91], [-3.38, 7.25, 11.84], [-0.91, 3.33, 12.78], [7.86, 5.55, 12.77], [7.09, 2.65, 12.69], [5.79, 7.69, 12.77], [4.92, 4.76, 12.66], [4.23, 1.86, 12.68], [3.76, 9.87, 12.82], [2.88, 6.92, 12.74], [2.02, 3.99, 12.76], [1.26, 1.14, 12.8], [0.86, 9.12, 12.81], [-0.05, 6.2, 12.83], [-2.08, 8.39, 12.8], [8.33, 3.83, 14.11], [6.25, 6.01, 14.1], [5.42, 3.1, 14.06], [4.17, 8.17, 14.08], [3.33, 5.26, 14.08], [2.49, 2.38, 14.11], [7.52, 0.93, 14.09], [1.24, 7.45, 14.14], [0.38, 4.55, 14.14], [-0.45, 1.67, 14.1], [-0.85, 9.62, 14.12], [-1.71, 6.73, 14.15], [-3.78, 8.9, 14.13], [-1.29, 5.05, 15.33], [-3.38, 7.23, 15.33], [6.67, 4.32, 15.29], [5.4, 9.41, 15.31], [4.61, 6.51, 15.29], [3.77, 3.6, 15.25], [8.73, 2.13, 15.3], [2.52, 8.65, 15.3], [1.69, 5.78, 15.3], [0.78, 2.88, 15.29], [5.86, 1.38, 15.28], [-0.41, 7.93, 15.34], [-2.51, 10.12, 15.28], [7.93, 5.53, 16.53], [5.82, 7.71, 16.5], [5.01, 4.8, 16.47], [3.75, 9.88, 16.51], [2.92, 6.98, 16.51], [2.1, 4.09, 16.45], [7.1, 2.62, 16.49], [0.84, 9.15, 16.51], [0.0, 6.27, 16.5], [-0.86, 3.37, 16.49], [4.18, 1.9, 16.44], [-2.11, 8.43, 16.49], [1.23, 1.2, 16.46], [-4.25, 8.41, 1.1], [-0.22, 1.32, 1.11], [-1.59, 3.66, 1.14], [-2.88, 6.08, 1.15], [-1.55, 8.43, 1.11], [2.5, 1.36, 1.09], [1.12, 3.67, 1.11], [-0.19, 6.04, 1.11], [1.13, 8.42, 1.13], [5.19, 1.39, 1.1], [3.83, 3.72, 1.1], [2.49, 6.04, 1.14], [3.87, 8.41, 1.13], [7.9, 1.33, 1.1], [6.53, 3.73, 1.14], [5.23, 6.09, 1.1], [-2.92, 7.64, 3.33], [1.14, 0.58, 3.32], [-0.22, 2.93, 3.33], [-1.57, 5.28, 3.36], [-0.21, 7.65, 3.33], [3.85, 0.59, 3.34], [2.5, 2.94, 3.33], [1.15, 5.28, 3.34], [2.51, 7.64, 3.32], [6.57, 0.58, 3.3], [5.23, 2.94, 3.36], [3.87, 5.29, 3.31], [5.24, 7.64, 3.31], [9.29, 0.57, 3.31], [7.94, 2.92, 3.33], [6.6, 5.29, 3.32], [-1.56, 6.86, 5.55], [-2.92, 9.23, 5.54], [1.17, 2.17, 5.54], [-0.19, 4.51, 5.55], [1.15, 6.87, 5.56], [-0.22, 9.22, 5.54], [3.87, 2.17, 5.56], [2.53, 4.53, 5.55], [3.87, 6.87, 5.54], [2.48, 9.23, 5.54], [6.57, 2.15, 5.55], [5.24, 4.52, 5.55], [6.59, 6.86, 5.54], [5.24, 9.23, 5.5], [9.31, 2.15, 5.55], [7.96, 4.5, 5.56], [-0.19, 6.1, 7.77], [-1.6, 8.46, 7.77], [2.5, 1.43, 7.8], [1.21, 3.77, 7.78], [2.56, 6.14, 7.77], [1.11, 8.48, 7.76], [5.19, 1.41, 7.78], [3.93, 3.78, 7.78], [5.29, 6.1, 7.76], [3.91, 8.48, 7.61], [7.92, 1.37, 7.75], [6.6, 3.69, 7.78], [-2.91, 6.04, 7.78], [-4.26, 8.44, 7.71], [-0.18, 1.42, 7.71], [-1.54, 3.7, 7.77], [1.26, 5.41, 9.94], [-0.31, 7.72, 9.94], [3.64, 0.59, 9.97], [2.77, 3.15, 9.97], [2.29, 7.78, 10.02], [6.42, 0.74, 9.93], [6.65, 5.09, 9.92], [4.03, 5.59, 9.98], [-4.43, 9.93, 9.92], [8.2, 2.72, 9.95], [-1.5, 5.22, 9.94], [-3.02, 7.56, 9.91], [0.01, 2.96, 9.95], [4.34, 8.82, 9.8]], "top_of_the_easiest_route_A": [[-1.74, 6.81, 17.89], [-3.87, 8.96, 17.81], [6.26, 5.95, 17.87], [-0.41, 1.74, 17.83], [4.16, 8.18, 17.8], [3.39, 5.27, 17.8], [8.43, 3.88, 17.87], [7.55, 0.94, 17.8], [1.25, 7.51, 17.8], [0.48, 4.67, 17.81], [5.47, 3.04, 17.79], [-0.9, 9.64, 17.83], [2.5, 2.42, 17.76], [-3.46, 7.29, 18.78], [5.38, 9.48, 18.75], [4.62, 6.47, 18.8], [8.8, 2.2, 18.81], [2.51, 8.69, 18.97], [1.76, 5.81, 18.75], [6.7, 4.22, 18.77], [5.82, 1.37, 18.75], [-0.46, 7.97, 18.8], [-1.16, 5.14, 18.77], [3.79, 3.55, 18.68], [-2.59, 10.16, 18.69], [0.88, 2.96, 18.69], [5.29, 10.16, 20.67], [9.23, 3.09, 20.64], [7.95, 5.56, 20.82], [6.76, 7.88, 20.67], [-2.85, 10.26, 20.67], [1.11, 3.15, 20.68], [-0.32, 5.43, 20.66], [-1.41, 7.91, 20.64], [-0.14, 10.37, 20.66], [3.84, 3.27, 20.67], [2.39, 5.57, 20.67], [1.18, 7.92, 20.71], [2.51, 10.25, 20.71], [6.53, 3.37, 20.66], [5.17, 5.69, 20.64], [3.86, 7.93, 20.71], [8.75, 2.16, 11.78], [6.68, 4.42, 11.85], [5.94, 1.38, 11.82], [4.56, 6.56, 11.85], [3.74, 3.58, 11.7], [2.98, 0.68, 11.86], [2.52, 8.69, 12.05], [1.67, 5.79, 11.84], [0.78, 2.87, 11.79], [5.49, 9.45, 11.76], [-0.38, 7.93, 11.9], [-1.3, 5.08, 11.9], [-3.34, 7.29, 11.88], [-0.87, 3.36, 12.77], [7.91, 5.6, 12.8], [7.12, 2.7, 12.76], [5.84, 7.79, 12.75], [4.97, 4.84, 12.68], [4.24, 1.91, 12.69], [3.77, 9.92, 12.79], [2.9, 7.0, 12.83], [2.06, 4.06, 12.69], [1.28, 1.18, 12.77], [0.88, 9.14, 12.82], [0.01, 6.23, 12.78], [-2.04, 8.43, 12.81], [8.36, 3.86, 14.12], [6.26, 6.04, 14.12], [5.43, 3.13, 14.06], [4.21, 8.22, 14.12], [3.35, 5.3, 14.09], [2.51, 2.42, 14.07], [7.54, 0.99, 14.13], [1.25, 7.47, 14.15], [0.42, 4.58, 14.1], [-0.43, 1.7, 14.1], [-0.83, 9.65, 14.12], [-1.68, 6.76, 14.15], [-3.77, 8.94, 14.11], [-1.27, 5.08, 15.33], [-3.37, 7.26, 15.33], [6.68, 4.34, 15.3], [5.41, 9.45, 15.3], [4.62, 6.54, 15.3], [3.78, 3.62, 15.23], [8.76, 2.17, 15.32], [2.53, 8.69, 15.34], [1.7, 5.79, 15.3], [0.82, 2.92, 15.27], [5.85, 1.42, 15.29], [-0.4, 7.94, 15.34], [-2.52, 10.14, 15.28], [7.94, 5.55, 16.53], [5.84, 7.73, 16.5], [5.02, 4.82, 16.47], [3.76, 9.9, 16.52], [2.93, 7.0, 16.51], [2.11, 4.1, 16.45], [7.11, 2.64, 16.49], [0.84, 9.17, 16.51], [0.01, 6.28, 16.5], [-0.84, 3.39, 16.49], [4.18, 1.92, 16.44], [-2.1, 8.45, 16.49], [1.24, 1.22, 16.46], [-4.26, 8.4, 1.11], [-0.23, 1.31, 1.11], [-1.6, 3.64, 1.14], [-2.9, 6.07, 1.14], [-1.56, 8.42, 1.11], [2.49, 1.34, 1.1], [1.11, 3.66, 1.1], [-0.2, 6.02, 1.1], [1.12, 8.41, 1.13], [5.18, 1.37, 1.1], [3.82, 3.7, 1.11], [2.49, 6.03, 1.13], [3.86, 8.39, 1.13], [7.89, 1.32, 1.1], [6.52, 3.72, 1.14], [5.22, 6.08, 1.1], [-2.94, 7.62, 3.33], [1.12, 0.56, 3.32], [-0.24, 2.91, 3.33], [-1.58, 5.26, 3.33], [-0.22, 7.61, 3.32], [3.84, 0.55, 3.36], [2.48, 2.91, 3.34], [1.13, 5.26, 3.31], [2.49, 7.61, 3.31], [6.56, 0.55, 3.32], [5.21, 2.9, 3.33], [3.86, 5.26, 3.31], [5.22, 7.62, 3.31], [9.28, 0.55, 3.31], [7.92, 2.9, 3.33], [6.58, 5.26, 3.32], [-1.59, 6.83, 5.55], [-2.97, 9.2, 5.56], [1.13, 2.12, 5.55], [-0.22, 4.48, 5.55], [1.13, 6.83, 5.54], [-0.25, 9.19, 5.54], [3.84, 2.13, 5.54], [2.5, 4.49, 5.54], [3.86, 6.83, 5.53], [2.48, 9.18, 5.53], [6.55, 2.11, 5.53], [5.22, 4.48, 5.52], [6.58, 6.84, 5.53], [5.2, 9.19, 5.53], [9.28, 2.11, 5.56], [7.94, 4.47, 5.55], [-0.2, 6.08, 7.78], [-1.64, 8.4, 7.78], [2.44, 1.37, 7.8], [1.18, 3.74, 7.78], [2.55, 6.07, 7.75], [1.08, 8.41, 7.75], [5.15, 1.32, 7.74], [3.87, 3.71, 7.72], [5.28, 6.0, 7.69], [3.83, 8.39, 7.67], [7.9, 1.32, 7.74], [6.61, 3.64, 7.74], [-2.94, 6.02, 7.77], [-4.33, 8.41, 7.76], [-0.24, 1.33, 7.77], [-1.55, 3.66, 7.78], [1.24, 5.43, 9.92], [-0.3, 7.69, 9.92], [3.61, 0.59, 9.97], [2.65, 3.2, 9.94], [0.93, 10.05, 9.94], [5.18, 2.93, 9.83], [6.62, 5.07, 9.93], [4.31, 6.55, 9.91], [-4.53, 9.85, 9.94], [8.09, 2.72, 9.95], [-1.51, 5.22, 9.94], [-3.08, 7.53, 9.92], [-0.04, 2.92, 9.93], [3.4, 8.68, 9.87]]}, "run_times": ["search for forms and paths on the learned potential PET-MAD, 46 runs (107 to 185 atoms): 3 to 2,845 s each on 8 vCPUs (AMD EPYC, AMD EPYC 9755, Intel Xeon).", "search for forms and paths on the learned potential PET-MAD, 5 runs (183 to 185 atoms): 73 to 11,276 s each on 16 vCPUs (AMD EPYC, AMD EPYC 9755, Intel Xeon).", "force constants on the learned potential PET-MAD, from which DFT's optimiser starts, 45 runs (183 to 185 atoms): 65 to 554 s each on 8 vCPUs (AMD EPYC, AMD EPYC 9755, Intel Xeon).", "r²SCAN relaxations of forms, paths and saddles in the DFT code, 53 runs (183 to 185 atoms): 14 to 299 s each on one H100.", "r²SCAN single point, with a search for lower electronic states, in the DFT code, 24 runs (107 to 185 atoms): 40 to 72 s each on one H100.", "PBEsol stresses of the perfect crystal, for its lattice, in the DFT code (1 atoms): 5 s on 16 vCPUs (AMD EPYC).", "PBEsol single point, with a search for lower electronic states, in the DFT code, 9 runs (107 to 185 atoms): 21 to 49 s each on one H100.", "RPBE stresses of the perfect crystal, for its lattice, in the DFT code (1 atoms): 5 s on 16 vCPUs (AMD EPYC).", "RPBE single point, with a search for lower electronic states, in the DFT code, 9 runs (107 to 185 atoms): 27 to 46 s each on one H100.", "r²SCAN single point, with a search for lower electronic states, in the DFT code, 2 runs (108 to 184 atoms): 49 to 69 s each on one H200.", "PBEsol single point, with a search for lower electronic states, in the DFT code, 2 runs (108 to 184 atoms): 20 to 37 s each on one H200.", "RPBE single point, with a search for lower electronic states, in the DFT code, 2 runs (108 to 184 atoms): 27 to 37 s each on one H200.", "r²SCAN relaxations of forms, paths and saddles in the DFT code, 6 runs (107 to 108 atoms): 305 to 2,623 s each on 8 vCPUs (AMD EPYC, Intel Xeon).", "PBEsol single point, with a search for lower electronic states, in the DFT code (107 atoms): 98 s on 16 vCPUs (AMD EPYC).", "RPBE single point, with a search for lower electronic states, in the DFT code (107 atoms): 195 s on 16 vCPUs (Intel Xeon 6975P-C)."]}